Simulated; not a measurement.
{"title": "Ordered monolayers of R–OH (R = dodecyl) on bare RuO₂(110)", "method": "Plane-wave PAW DFT in VASP 6.6.1, at 0 K with no vibrations. rev-vdW-DF2 relaxed the structures, and r²SCAN+rVV10, optB88-vdW and BEEF-vdW are single points on those. The three vdW-DFs use VASP's recommended PAW datasets at 500 eV, and r²SCAN+rVV10 harder ones at 600 eV. The single points have real-space projectors, a dipole correction and on a metal a finer mesh of k-points than the relaxations. Smearing is Gaussian, of 0.15 eV on a metal and otherwise 0.03, and energies are extrapolated to none. At each density, rigid molecules with extended chains were packed from random starts, the learned potential PET-MAD-S with D3 relaxed and varied the best of those, and DFT relaxed the lowest few. The free molecule is the lowest of up to four conformers, with its chain extended. A second search on the potential began from the lowest arrangements of the heads and their protons that it had found with ethyl tails.", "known_errors": "This kind of calculation missed our marks against measured monolayers, each of which was compared at its measured density, or else at the one with the lowest energy per molecule. For 33 layers the change of work function was off by 0.5 to 0.6 eV (69 to 87%, by the functional), mostly too negative, which is about as poor as guessing one value. Only 8 of those were measured from a clean face, and there rev-vdW-DF2 was off by 0.4 eV (56%). The tilts of 22 were off by 23° (109%), mostly too large. The thicknesses of 13 were off by 18%, and the densities of 18 by 19%, both mostly too small. The energies are unchecked. A second, harder search of 55 random layers found a packing over 0.1 eV lower for 3 of them, by up to 0.3 eV (16%). It moved their changes of work function, which depend strongly on the packing, by about 0.14 eV (12%) on average, and by up to 1.6 eV. Finer k-points moved 16 layers' energies by at most 0.02 eV (0.3% on average). The layer is a perfect crystal with at most three molecules in its cell, on a flat face. So small a cell can space the heads unevenly, which overstates a layer's crowding. A real layer has disordered chains, domains and pinholes, and may rebuild the face, as thiolates do on Cu, Ag and Au by binding adatoms. The search started from the stated form of the head, with acidic protons free to move, so another form may be lower. No barrier to forming the layer, or to its falling apart, was calculated. The energies leave out the entropy that a gas loses on binding, and any solvent, so they don't by themselves say which density forms. ", "face": {"name": "bare RuO₂(110)", "made": "The slab was cut from the bulk crystal, with 3 trilayers. The lowest is held at the bulk's places. It keeps the lattice constants of r²SCAN+rVV10, and was relaxed again in each layer's own cell.", "caveat": "This slab's lowest state is magnetic in r²SCAN+rVV10, and more weakly so in RPBE, which wasn't checked against a measurement. The values here are with no spin."}, "molecule": {"formula": "C₁₂H₂₆O", "smiles": "OCCCCCCCCCCCC", "R": "dodecyl"}, "equation": "R–OH → RO* + H*", "notation": "* marks what is on the face, and a negative energy is downhill from the clean face and the gas. The H* is on one of the face's anions. A tilt is from the face's normal, and the thickness runs from the clean face's highest atom to each molecule's highest, both other than H, and is averaged over the cell's molecules. The change of work function is that of the vacuum level over the face, against that under the slab.", "layers": [{"molecules_per_nm²": 5.1, "area_per_molecule_Å²": 19.6, "molecules_in_the_cell": 2, "k_points": "7×7", "energy_of_the_equation_per_molecule_eV": {"rev-vdW-DF2": -2.34, "r²SCAN+rVV10": -2.46, "optB88-vdW": -2.78, "BEEF-vdW": -1.82}, "energy_per_area_in_rev-vdW-DF2_eV_per_nm²": -11.9, "change_of_work_function_eV": {"rev-vdW-DF2": -1.45, "r²SCAN+rVV10": -1.33, "optB88-vdW": -1.42, "BEEF-vdW": -1.33}, "work_function_of_the_clean_slab_eV": {"rev-vdW-DF2": 5.7, "r²SCAN+rVV10": 5.61, "optB88-vdW": 5.75, "BEEF-vdW": 5.78}, "tilt_of_each_tail_degrees": [16, 14], "thickness_Å": 15.4, "gauche_bonds_within_the_cell's_tails": 0, "each_molecule's_bonds_to_the_face_Å": ["O–Ru 2.15", "O–Ru 2.09"], "packings_relaxed_with_the_potential": 458, "DFT's_other_packings_above_it_eV_per_molecule": [0.2, 0.32], "doubts": ["Some of these results are doubtful; see the notes after them."], "notes_on_the_results": {"doubts": ["Protons moved as it relaxed. In each cell the molecules have given 1 to the face, where by the equation they give 2. The values are of the relaxed structure.", "A run with spin in rev-vdW-DF2, on the relaxations' k-points, kept 1.2 μB a cell, which the values leave out."]}}, {"molecules_per_nm²": 3.4, "area_per_molecule_Å²": 29.4, "molecules_in_the_cell": 2, "k_points": "5×7", "energy_of_the_equation_per_molecule_eV": {"rev-vdW-DF2": -2.58, "r²SCAN+rVV10": -2.76, "optB88-vdW": -3.05, "BEEF-vdW": -1.97}, "energy_per_area_in_rev-vdW-DF2_eV_per_nm²": -8.8, "change_of_work_function_eV": {"rev-vdW-DF2": -0.68, "r²SCAN+rVV10": -0.58, "optB88-vdW": -0.66, "BEEF-vdW": -0.58}, "work_function_of_the_clean_slab_eV": {"rev-vdW-DF2": 5.67, "r²SCAN+rVV10": 5.61, "optB88-vdW": 5.75, "BEEF-vdW": 5.79}, "tilt_of_each_tail_degrees": [55, 53], "thickness_Å": 9.9, "gauche_bonds_within_the_cell's_tails": 0, "each_molecule's_bonds_to_the_face_Å": ["O–Ru 1.95", "O–Ru 1.97"], "packings_relaxed_with_the_potential": 463, "DFT's_other_packings_above_it_eV_per_molecule": [0.01, 0.06], "doubts": ["Some of these results are doubtful; see the notes after them."], "notes_on_the_results": {"doubts": ["A run with spin in rev-vdW-DF2, on the relaxations' k-points, kept 1.0 μB a cell, which the values leave out."]}}, {"molecules_per_nm²": 2.55, "area_per_molecule_Å²": 39.2, "molecules_in_the_cell": 1, "k_points": "7×7", "energy_of_the_equation_per_molecule_eV": {"rev-vdW-DF2": -2.76, "r²SCAN+rVV10": -2.94, "optB88-vdW": -3.23, "BEEF-vdW": -2.08}, "energy_per_area_in_rev-vdW-DF2_eV_per_nm²": -7.1, "change_of_work_function_eV": {"rev-vdW-DF2": -0.85, "r²SCAN+rVV10": -0.75, "optB88-vdW": -0.82, "BEEF-vdW": -0.74}, "work_function_of_the_clean_slab_eV": {"rev-vdW-DF2": 5.7, "r²SCAN+rVV10": 5.61, "optB88-vdW": 5.75, "BEEF-vdW": 5.78}, "tilt_of_each_tail_degrees": [64], "thickness_Å": 7.5, "gauche_bonds_within_the_cell's_tails": 0, "each_molecule's_bonds_to_the_face_Å": ["O–Ru 1.97"], "packings_relaxed_with_the_potential": 218, "DFT's_other_packings_above_it_eV_per_molecule": [0.01, 0.02, 0.02], "doubts": ["Some of these results are doubtful; see the notes after them."], "notes_on_the_results": {"doubts": ["A run with spin in rev-vdW-DF2, on the relaxations' k-points, kept 1.3 μB a cell, which the values leave out."]}}], "between_the_densities": {"molecules_per_nm²_with_the_lowest_energy_per_molecule": {"rev-vdW-DF2": 2.55, "r²SCAN+rVV10": 2.55, "optB88-vdW": 2.55, "BEEF-vdW": 2.55}, "one_density_is_within_0.05_eV_of_the_lowest_in_every_method": true, "energy_of_each_added_molecule_eV": {"from 2.55 to 3.40 per nm²": {"rev-vdW-DF2": -2.0, "r²SCAN+rVV10": -2.2, "optB88-vdW": -2.5, "BEEF-vdW": -1.6}, "from 3.40 to 5.10 per nm²": {"rev-vdW-DF2": -1.9, "r²SCAN+rVV10": -1.9, "optB88-vdW": -2.3, "BEEF-vdW": -1.5}}, "note": "An added molecule's energy is a small difference between two layers, which magnifies their errors several times."}, "structure_of_one_layer": {"molecules_per_nm²": 5.1, "cell_Å": [[5.139, -3.485, 0.0], [3.544, 5.227, 0.0], [0.0, 0.0, 42.0]], "atoms_Å": ["O 2.57 -1.74 1.00 held", "Ru 4.34 0.87 2.23 held", "Ru 3.85 -2.61 2.23 held", "O 6.32 1.02 2.23 held", "O 4.94 -1.02 2.23 held", "O 2.57 -1.74 3.46 held", "O 4.36 0.90 4.15", "Ru 2.59 -1.72 5.39", "Ru 3.07 1.76 5.38", "O 4.55 -1.58 5.35", "O 4.16 3.37 5.42", "O 4.35 0.86 6.63", "O 5.19 -3.36 7.34", "Ru 4.41 0.97 8.56", "Ru 1.34 -0.78 8.56", "O 3.81 2.85 8.45", "O 2.44 0.79 8.62", "O 5.15 -3.47 9.65", "O 0.00 -0.00 1.00 held", "Ru 1.77 2.61 2.23 held", "Ru 1.28 -0.87 2.23 held", "O 3.75 2.76 2.23 held", "O 2.37 0.73 2.23 held", "O 0.00 -0.00 3.46 held", "O 6.93 -0.85 4.15", "Ru 5.15 -3.46 5.40", "Ru 5.64 0.02 5.38", "O 1.99 0.16 5.36", "O 6.73 1.62 5.41", "O 6.91 -0.85 6.63", "O 2.64 -1.65 7.32", "Ru 6.99 -0.81 8.56", "Ru 3.90 -2.52 8.60", "O 6.37 1.07 8.56", "O 5.01 -0.90 8.72", "O 2.58 -1.67 9.96", "O 2.15 2.56 10.69", "C 1.38 1.61 11.51", "C 1.70 1.79 12.99", "C 0.63 1.18 13.90", "C 1.01 1.33 15.38", "C -0.09 0.97 16.37", "C 0.32 1.21 17.82", "C -0.79 0.92 18.83", "C -0.38 1.18 20.28", "C -1.50 0.88 21.28", "C -1.10 1.13 22.73", "C -2.22 0.80 23.73", "C -1.83 1.06 25.18", "H 1.62 0.59 11.18", "H 0.32 1.80 11.30", "H 1.80 2.87 13.21", "H 2.67 1.33 13.22", "H 0.48 0.11 13.65", "H -0.34 1.67 13.71", "H 1.91 0.72 15.58", "H 1.31 2.38 15.56", "H -0.38 -0.09 16.23", "H -0.99 1.57 16.14", "H 0.64 2.27 17.93", "H 1.21 0.60 18.06", "H -1.68 1.53 18.58", "H -1.11 -0.14 18.73", "H 0.51 0.57 20.52", "H -0.07 2.24 20.38", "H -1.81 -0.18 21.17", "H -2.39 1.49 21.03", "H -0.80 2.19 22.86", "H -0.20 0.53 22.98", "H -3.11 1.39 23.47", "H -2.50 -0.26 23.60", "H -0.94 0.47 25.46", "H -2.64 0.78 25.87", "H -1.59 2.12 25.35", "O 4.46 1.60 10.55", "C 5.03 1.02 11.73", "C 5.17 2.09 12.82", "C 5.29 1.48 14.22", "C 4.82 2.40 15.35", "C 4.77 1.65 16.68", "C 4.15 2.44 17.83", "C 4.05 1.62 19.12", "C 3.41 2.37 20.28", "C 3.33 1.53 21.56", "C 2.71 2.27 22.74", "C 2.66 1.43 24.02", "C 2.08 2.19 25.21", "H 6.01 0.59 11.48", "H 4.36 0.20 12.08", "H 4.28 2.74 12.78", "H 6.03 2.74 12.59", "H 6.33 1.17 14.41", "H 4.69 0.56 14.26", "H 5.47 3.29 15.43", "H 3.81 2.78 15.11", "H 5.79 1.33 16.97", "H 4.18 0.72 16.54", "H 3.14 2.79 17.54", "H 4.74 3.36 18.02", "H 3.47 0.70 18.91", "H 5.06 1.28 19.41", "H 3.99 3.29 20.49", "H 2.39 2.70 19.99", "H 4.34 1.19 21.83", "H 2.74 0.61 21.35", "H 1.68 2.59 22.47", "H 3.28 3.19 22.93", "H 2.06 0.52 23.83", "H 3.68 1.08 24.26", "H 2.69 3.08 25.44", "H 2.03 1.57 26.11", "H 1.06 2.55 24.99", "H 1.99 -2.40 10.33", "H 3.15 2.22 10.72"]}, "run_times": ["rev-vdW-DF2 relaxation of a molecule in VASP, with the learned potential PET-MAD-S choosing the steps, 2 runs (39 atoms): 307 to 348 s each on 32 vCPUs (AMD EPYC).", "single points of a molecule in VASP, in rev-vdW-DF2, optB88-vdW, BEEF-vdW (39 atoms): 486 s on 32 vCPUs (AMD EPYC).", "single points of a molecule in VASP, in r²SCAN+rVV10 (39 atoms): 448 s on 32 vCPUs (AMD EPYC).", "search over packings with the learned potential PET-MAD-S and D3, 12 runs (54 to 132 atoms): 334 to 2,164 s each on 32 vCPUs (AMD EPYC, Intel Xeon).", "rev-vdW-DF2 relaxation in VASP, with the learned potential PET-MAD-S choosing the steps, 14 runs (54 to 132 atoms): 1,802 to 8,288 s each on 32 vCPUs (AMD EPYC, Intel Xeon).", "rev-vdW-DF2 relaxation in VASP, with the learned potential PET-MAD-S choosing the steps, 4 runs (36 atoms): 1,876 to 2,635 s each on 16 vCPUs (AMD EPYC).", "single points in VASP, in rev-vdW-DF2, optB88-vdW, BEEF-vdW, 7 runs (54 to 132 atoms): 3,026 to 8,462 s each on 32 vCPUs (AMD EPYC).", "single points in VASP, in r²SCAN+rVV10, 5 runs (36 to 132 atoms): 3,705 to 10,248 s each on 32 vCPUs (AMD EPYC, Intel Xeon).", "single points in VASP, in rev-vdW-DF2, with spin, 3 runs (75 to 132 atoms): 1,531 to 3,674 s each on 32 vCPUs (AMD EPYC, Intel Xeon).", "single points in VASP, in rev-vdW-DF2, optB88-vdW, BEEF-vdW, 2 runs (36 atoms): 4,511 to 7,640 s each on 16 vCPUs (AMD EPYC).", "search over packings with the learned potential PET-MAD-S and D3, 6 runs (45 to 75 atoms): 125 to 450 s each on 16 vCPUs (AMD EPYC, Intel Xeon)."]}